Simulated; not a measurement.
{"material": "P-6m2 TaN(10-10) on Pnma Mg₂SiO₄(100)", "family": "metals on semiconductors and insulators", "design": {"substrate": "Mg2SiO4", "film": "TaN P-6m2", "fit": 1}, "method": "One abrupt interface between two stoichiometric slabs in vacuum, at 0 K, with the film strained to the substrate. Indices are on the axes of each space group's standard setting. Each crystal was relaxed beforehand in r²SCAN+rVV10 in VASP. The learned potential PET-MAD ranked its faces and endings, and with D3 chose the arrangement, and but for magnetic metals and some other magnets set the film's thinning and inner displacements and each slab's far face, which DFT holds as they are. r²SCAN+rVV10 in our DFT code (PAW, 480 eV, dipole correction) relaxed up to 6 Å on each side of the interface, and the same atoms of each slab alone, for up to three pairs of endings. The values are those of the pair with the highest work of separation less the cost of its two cuts, which is the potential's less what the bare slabs gain in DFT. Band edges are those of the unstrained bulk crystals in HSE06, plus any spin–orbit shift from r²SCAN in VASP, lined up by the atoms' potentials in each slab's middle, and followed to the interface along any field there.", "check_against_measurements": {"summary": "The barriers were compared with published measurements on 249 pairs, whatever face was measured and with a pair's two barriers related by its measured gap, and were 0.45 eV off for electrons and 0.53 for holes (root mean square), with the largest misses on wide gaps. Their differences between two substrates under one metal beat predicting none, though for electrons only narrowly without the gaps of over 5 eV, but those between two metals on one substrate didn't: they were 0.44 eV off against 0.38, though 70% of those measured at 0.2 eV or more had the right sign. The works were compared with those of 62 pairs, mostly from liquid drops on ceramics or glass and then raised by 28% (the median by which the solid metals' calculated surface energies exceed their liquids' measured surface tensions), and were 0.76 J/m² too high on average, most of all on nitrides, SiC and diamond, and their differences were worse than predicting none (1.04 against 0.54 J/m²). The dipole is unchecked. Where two metals' barriers were calculated to differ by 0.65 eV or more, the measured difference was typically a third of that, so a ranking of metals is the calculation's, and may not hold in real contacts. The 25 electron barriers that were calculated at 0.6 eV or less, with 1.5 eV or more for holes, were 0.5 eV too low on average. About a fifth of the library was added after this comparison: most of its magnets, ordered alloys and semimetals, every crystal of over 24 atoms, and those with Pr, Nd or a noble gas. Eleven electron barriers with those metals, seven of them Cr's, were then 0.77 eV off, or 0.43 without Cr on BN, which was 2.2 eV too low. Three more were stopped unfinished.", "properties": {"electron barrier": {"bar": "missed, with an error in a change of substrate of 0.63 eV, against a bar of 0.40 and 1.31 for predicting no change", "least_change_taken_as_resolved": "0.65 eV"}, "hole barrier": {"bar": "missed, with an error in a change of substrate of 0.80 eV, against a bar of 0.40 and 1.71 for predicting no change", "least_change_taken_as_resolved": "0.8 eV"}}, "failed": {"a barrier's change between two metals on one substrate": "an error of 0.44 eV, against a bar of 0.40 and 0.38 for predicting no change", "work of separation": "an error in a change of 1.04 J/m², against a bar of 0.45 and 0.54 for predicting no change"}}, "known_limit": "Against measurements of liquid metals on crystals with a gap, this method's works of separation did worse than predicting no change. They are those of ideal, clean faces, and can be many times the measured ones, above all on diamond, SiC and nitrides.", "warnings": ["Only those faces of Mg₂SiO₄ that have small cells were tried, so it may have one of lower energy.", "Nothing tests whether the two crystals would react, or whether this interface could be grown. Other faces, endings or oxygen contents can give very different values."], "substrate": {"formula": "Mg2SiO4", "space_group": "Pnma", "lattice_lengths_A": [10.116, 5.941, 4.739], "face": "(100)", "cells_in_the_ending": 1, "outer_planes_before_relaxing": "Mg, O₂ at 0.6 Å, SiO at 1.3 Å, O at 1.7 Å", "hse06_gap_eV": 6.78, "r2scan_rvv10_gap_without_spin_orbit_coupling_eV": 5.67, "spin_orbit_coupling_included": false, "bare_ionisation_energy_eV": 6.57, "bare_electron_affinity_eV": -0.21}, "film": {"formula": "TaN", "space_group": "P-6m2", "lattice_lengths_A": [2.931, 2.931, 2.881], "face": "(10-10)", "cells_in_the_ending": 1, "outer_planes_before_relaxing": "N, Ta at 0.8 Å, N at 2.5 Å", "note": "The lattice lengths are the unstrained crystal's, and the bare levels the strained film's.", "bare_work_function_eV": 5.42}, "fit": "10 cells of TaN(10-10) on 3 of Mg₂SiO₄(100), with [1-210] along [010], in 84.5 Å² and 268 atoms; the film is strained by +1.4% and −1.3% in the plane and +0.0% along its normal", "values": {"electron_barrier_eV": 4.39, "hole_barrier_eV": 2.39, "work_of_separation_J_per_m2": 0.99, "shortest_distance_across_A": 2.03, "interface_dipole_eV": 1.24}, "standard_errors": {}, "definitions": {"electron_barrier_eV": "The substrate's conduction edge less the Fermi level.", "hole_barrier_eV": "The Fermi level less the substrate's valence edge.", "work_of_separation_J_per_m2": "The energy to part the interface into two relaxed slabs, with the film still strained.", "shortest_distance_across_A": "The shortest distance between an atom of the substrate and one of the film.", "interface_dipole_eV": "How far joining raises the film's levels against the substrate's, from where a common vacuum level puts them."}, "search": ["the learned potential PET-MAD, with D3's dispersion, relaxed 32 placings, and has a work of separation of 1.08 J/m² for this one", "Mg₂SiO₄ ends, before relaxing and in one cell of its face, in Mg, O₂ at 0.6 Å, SiO at 1.3 Å, O at 1.7 Å", "TaN ends, before relaxing and in one cell of its face, in N, Ta at 0.8 Å, N at 2.5 Å"], "other_endings": [], "bonding": "shortest distance across 2.03 Å (N–Mg, the film's atom first); contacts within 1.17 times their covalent radii and 0.7 Å of both atoms' shortest: N–Mg 3.6 per nm² at 2.03–2.19 Å, Ta–O 2.4 per nm² at 2.48 Å", "structure": {"cell_A": [[0.0, 5.941, 0.0], [-14.218, 0.0, 0.0], [0.0, 0.0, 46.08]], "symbols": "Mg O O Si O O Mg Mg O O Si O O Mg Mg O O Si O O Mg Mg O O Si O O Mg Mg O O Si O O Mg Mg O O Si O O Mg Mg O O Si O O Mg Mg O O Si O O Mg Mg O O Si O O Mg Mg O O Si O O Mg Mg O O Si O O Mg Mg O O Si O O Mg Mg O O Si O O Mg Mg O O Si O O Mg Mg O O Si O O Mg Mg O O Si O O Mg Mg O O Si O O Mg Mg O O Si O O Mg Mg O O Si O O Mg Mg O O Si O O Mg Mg O O Si O O Mg Mg O O Si O O Mg Mg O O Si O O Mg Mg O O Si O O Mg Ta N Ta N Ta N Ta N Ta N Ta N Ta N Ta N Ta N Ta N Ta N Ta N Ta N Ta N Ta N Ta N Ta N Ta N Ta N Ta N Ta N Ta N Ta N Ta N Ta N Ta N Ta N Ta N Ta N Ta N Ta N Ta N Ta N Ta N Ta N Ta N Ta N Ta N Ta N Ta N Ta N Ta N Ta N Ta N Ta N Ta N Ta N Ta N Ta N Ta N", "substrate_atoms": 168, "positions_from_the_learned_potential_A": [[-7.3, 4.46, 7.1], [-8.16, 0.15, 7.32], [-8.15, 2.82, 7.32], [-7.5, 1.49, 7.99], [-5.91, 1.49, 8.15], [-6.01, 4.46, 8.49], [-9.51, 2.93, 8.98], [-9.51, 0.05, 8.98], [-8.21, 1.49, 9.51], [-8.36, 4.46, 9.89], [-6.76, 4.46, 10.0], [-6.05, 5.75, 10.69], [-6.05, 3.16, 10.68], [-7.09, 1.49, 11.23], [-9.43, 4.46, 11.8], [-8.42, 0.19, 12.4], [-8.42, 2.78, 12.4], [-9.13, 1.49, 13.11], [-6.01, 1.49, 13.13], [-5.79, 4.46, 13.51], [-7.11, 2.97, 14.06], [-7.11, 0.0, 14.06], [-8.43, 1.49, 14.61], [-8.21, 4.46, 14.98], [-5.09, 4.46, 15.01], [-5.8, 5.75, 15.71], [-5.8, 3.16, 15.71], [-4.78, 1.49, 16.32], [-7.15, 4.46, 16.85], [-8.17, 0.19, 17.46], [-8.17, 2.78, 17.46], [-7.46, 1.49, 18.17], [-5.84, 1.49, 18.19], [-6.06, 4.46, 18.57], [-9.48, 2.97, 19.12], [-9.48, 0.0, 19.12], [-8.16, 1.49, 19.67], [-8.38, 4.46, 20.04], [-6.76, 4.46, 20.07], [-6.05, 5.75, 20.77], [-6.05, 3.16, 20.77], [-7.06, 1.49, 21.41], [-9.48, 4.46, 22.01], [-8.44, 0.19, 22.51], [-8.44, 2.78, 22.51], [-9.13, 1.48, 23.21], [-6.01, 1.48, 23.23], [-5.88, 4.45, 23.62], [-7.11, 3.0, 24.25], [-7.11, 5.9, 24.25], [-8.36, 1.48, 24.69], [-8.27, 4.46, 25.1], [-5.07, 4.45, 25.1], [-5.66, 5.81, 25.78], [-5.66, 3.1, 25.78], [-4.73, 1.48, 26.18], [-2.56, 4.46, 7.1], [-3.42, 0.15, 7.32], [-3.41, 2.82, 7.32], [-2.76, 1.49, 7.99], [-1.18, 1.49, 8.15], [-1.27, 4.46, 8.49], [-4.77, 2.93, 8.98], [-4.78, 0.05, 8.98], [-3.47, 1.49, 9.51], [-3.62, 4.46, 9.89], [-2.02, 4.46, 10.0], [-1.31, 5.75, 10.69], [-1.31, 3.16, 10.68], [-2.35, 1.49, 11.23], [-4.69, 4.46, 11.8], [-3.68, 0.19, 12.4], [-3.68, 2.78, 12.4], [-4.39, 1.49, 13.11], [-1.27, 1.49, 13.13], [-1.05, 4.46, 13.51], [-2.37, 2.97, 14.06], [-2.37, 0.0, 14.06], [-3.69, 1.49, 14.61], [-3.47, 4.46, 14.98], [-0.35, 4.46, 15.01], [-1.06, 5.75, 15.71], [-1.06, 3.16, 15.71], [-0.04, 1.49, 16.32], [-2.41, 4.46, 16.85], [-3.43, 0.19, 17.46], [-3.43, 2.78, 17.46], [-2.72, 1.49, 18.17], [-1.1, 1.49, 18.19], [-1.32, 4.46, 18.57], [-4.74, 2.97, 19.12], [-4.74, 0.0, 19.12], [-3.42, 1.49, 19.67], [-3.64, 4.46, 20.04], [-2.02, 4.46, 20.07], [-1.31, 5.75, 20.77], [-1.31, 3.16, 20.77], [-2.33, 1.49, 21.37], [-4.72, 4.46, 21.95], [-3.7, 0.2, 22.42], [-3.7, 2.77, 22.42], [-4.4, 1.48, 23.14], [-1.24, 1.48, 23.19], [-1.08, 4.45, 23.59], [-2.4, 3.0, 24.1], [-2.4, 5.91, 24.1], [-3.62, 1.48, 24.6], [-3.51, 4.45, 24.84], [-0.47, 4.45, 25.15], [-1.16, 5.8, 25.74], [-1.16, 3.11, 25.74], [-0.28, 1.48, 26.13], [-12.04, 4.46, 7.1], [-12.89, 0.15, 7.32], [-12.89, 2.82, 7.32], [-12.24, 1.49, 7.99], [-10.65, 1.49, 8.15], [-10.75, 4.46, 8.49], [-0.04, 2.93, 8.98], [-0.04, 0.05, 8.98], [-12.95, 1.49, 9.51], [-13.1, 4.46, 9.89], [-11.49, 4.46, 10.0], [-10.79, 5.75, 10.69], [-10.79, 3.16, 10.68], [-11.83, 1.49, 11.23], [-14.17, 4.46, 11.8], [-13.16, 0.19, 12.4], [-13.16, 2.78, 12.4], [-13.87, 1.49, 13.11], [-10.75, 1.49, 13.13], [-10.53, 4.46, 13.51], [-11.85, 2.97, 14.06], [-11.85, 0.0, 14.06], [-13.16, 1.49, 14.61], [-12.95, 4.46, 14.98], [-9.83, 4.46, 15.01], [-10.54, 5.75, 15.71], [-10.54, 3.16, 15.71], [-9.52, 1.49, 16.32], [-11.89, 4.46, 16.85], [-12.91, 0.19, 17.46], [-12.91, 2.78, 17.46], [-12.2, 1.49, 18.17], [-10.58, 1.49, 18.19], [-10.8, 4.46, 18.57], [0.0, 2.97, 19.12], [0.0, 0.0, 19.12], [-12.9, 1.49, 19.67], [-13.12, 4.46, 20.04], [-11.5, 4.46, 20.07], [-10.79, 5.75, 20.77], [-10.79, 3.16, 20.77], [-11.8, 1.49, 21.42], [-14.17, 4.46, 21.95], [-13.12, 0.19, 22.51], [-13.12, 2.78, 22.51], [-13.85, 1.48, 23.18], [-10.73, 1.49, 23.36], [-10.58, 4.46, 23.81], [-11.91, 3.01, 24.32], [-11.91, 5.9, 24.32], [-13.17, 1.49, 24.71], [-13.08, 4.46, 25.08], [-9.85, 4.45, 25.32], [-10.53, 5.79, 26.01], [-10.52, 3.12, 26.01], [-9.56, 1.48, 26.15], [-7.76, 2.98, 38.98], [-9.18, 1.49, 38.15], [-7.76, 1.49, 36.46], [-9.18, 0.0, 35.62], [-7.76, 2.97, 33.93], [-9.18, 1.49, 33.09], [-7.76, 1.49, 31.4], [-9.19, 0.01, 30.55], [-7.74, 5.93, 28.83], [-9.15, 1.49, 28.13], [-7.76, 0.01, 38.98], [-9.18, 4.46, 38.15], [-7.76, 4.46, 36.46], [-9.18, 2.97, 35.62], [-7.76, 0.0, 33.93], [-9.18, 4.46, 33.09], [-7.76, 4.46, 31.4], [-9.19, 2.97, 30.55], [-7.74, 2.99, 28.83], [-9.15, 4.46, 28.2], [-10.6, 2.98, 38.98], [-12.03, 1.49, 38.15], [-10.6, 1.49, 36.46], [-12.03, 0.0, 35.62], [-10.6, 2.97, 33.93], [-12.02, 1.49, 33.09], [-10.6, 1.49, 31.38], [-12.02, 0.0, 30.56], [-10.61, 5.91, 28.72], [-12.05, 1.48, 28.16], [-10.6, 0.01, 38.98], [-12.03, 4.46, 38.15], [-10.6, 4.46, 36.46], [-12.03, 2.97, 35.62], [-10.6, 0.0, 33.93], [-12.02, 4.46, 33.09], [-10.6, 4.46, 31.38], [-12.01, 2.97, 30.56], [-10.62, 3.0, 28.72], [-12.05, 4.45, 28.23], [-13.44, 2.98, 38.98], [-0.65, 1.49, 38.15], [-13.44, 1.49, 36.46], [-0.65, 0.0, 35.62], [-13.45, 2.97, 33.93], [-0.65, 1.49, 33.09], [-13.44, 1.49, 31.4], [-0.66, 0.01, 30.57], [-13.43, 5.93, 28.85], [-0.62, 1.49, 28.17], [-13.44, 0.01, 38.98], [-0.65, 4.46, 38.15], [-13.44, 4.46, 36.46], [-0.65, 2.97, 35.62], [-13.45, 0.0, 33.93], [-0.65, 4.46, 33.09], [-13.44, 4.46, 31.4], [-0.66, 2.97, 30.57], [-13.43, 2.99, 28.85], [-0.63, 4.46, 28.25], [-2.07, 2.98, 38.98], [-3.49, 1.49, 38.15], [-2.07, 1.49, 36.46], [-3.5, 0.0, 35.62], [-2.07, 2.97, 33.93], [-3.49, 1.49, 33.09], [-2.07, 1.49, 31.38], [-3.49, 0.01, 30.54], [-2.07, 5.92, 28.76], [-3.53, 1.48, 28.06], [-2.07, 0.01, 38.98], [-3.49, 4.46, 38.15], [-2.07, 4.46, 36.46], [-3.5, 2.97, 35.62], [-2.07, 0.0, 33.93], [-3.49, 4.46, 33.09], [-2.07, 4.46, 31.38], [-3.49, 2.97, 30.54], [-2.07, 3.0, 28.76], [-3.5, 4.46, 28.19], [-4.91, 2.98, 38.98], [-6.34, 1.49, 38.15], [-4.91, 1.49, 36.46], [-6.34, 0.0, 35.62], [-4.92, 2.97, 33.93], [-6.34, 1.49, 33.09], [-4.91, 1.49, 31.39], [-6.34, 0.01, 30.59], [-4.93, 5.92, 28.82], [-6.32, 1.48, 28.2], [-4.91, 0.01, 38.98], [-6.34, 4.46, 38.15], [-4.91, 4.46, 36.46], [-6.34, 2.97, 35.62], [-4.92, 0.0, 33.93], [-6.34, 4.46, 33.09], [-4.91, 4.46, 31.4], [-6.34, 2.97, 30.59], [-4.93, 2.99, 28.82], [-6.35, 4.46, 28.28]], "relaxed_positions_A": [[-7.3, 4.46, 7.1], [-8.16, 0.15, 7.32], [-8.15, 2.82, 7.32], [-7.5, 1.49, 7.99], [-5.91, 1.49, 8.15], [-6.01, 4.46, 8.49], [-9.51, 2.93, 8.98], [-9.51, 0.05, 8.98], [-8.21, 1.49, 9.51], [-8.36, 4.46, 9.89], [-6.76, 4.46, 10.0], [-6.05, 5.75, 10.69], [-6.05, 3.16, 10.68], [-7.09, 1.49, 11.23], [-9.43, 4.46, 11.8], [-8.42, 0.19, 12.4], [-8.42, 2.78, 12.4], [-9.13, 1.49, 13.11], [-6.01, 1.49, 13.13], [-5.79, 4.46, 13.51], [-7.11, 2.97, 14.06], [-7.11, 0.0, 14.06], [-8.43, 1.49, 14.61], [-8.21, 4.46, 14.98], [-5.09, 4.46, 15.01], [-5.8, 5.75, 15.71], [-5.8, 3.16, 15.71], [-4.78, 1.49, 16.32], [-7.15, 4.46, 16.85], [-8.17, 0.19, 17.46], [-8.17, 2.78, 17.46], [-7.46, 1.49, 18.17], [-5.84, 1.49, 18.19], [-6.06, 4.46, 18.57], [-9.48, 2.97, 19.12], [-9.48, 0.0, 19.12], [-8.16, 1.49, 19.67], [-8.38, 4.46, 20.04], [-6.76, 4.46, 20.07], [-6.05, 5.75, 20.77], [-6.05, 3.16, 20.77], [-7.06, 1.49, 21.39], [-9.47, 4.46, 21.99], [-8.44, 0.18, 22.54], [-8.44, 2.79, 22.54], [-9.11, 1.49, 23.24], [-6.0, 1.49, 23.26], [-5.86, 4.46, 23.69], [-7.1, 3.01, 24.27], [-7.1, 5.9, 24.27], [-8.33, 1.49, 24.72], [-8.26, 4.46, 25.18], [-5.03, 4.46, 25.15], [-5.6, 5.8, 25.87], [-5.61, 3.11, 25.87], [-4.66, 1.49, 26.14], [-2.56, 4.46, 7.1], [-3.42, 0.15, 7.32], [-3.41, 2.82, 7.32], [-2.76, 1.49, 7.99], [-1.18, 1.49, 8.15], [-1.27, 4.46, 8.49], [-4.77, 2.93, 8.98], [-4.78, 0.05, 8.98], [-3.47, 1.49, 9.51], [-3.62, 4.46, 9.89], [-2.02, 4.46, 10.0], [-1.31, 5.75, 10.69], [-1.31, 3.16, 10.68], [-2.35, 1.49, 11.23], [-4.69, 4.46, 11.8], [-3.68, 0.19, 12.4], [-3.68, 2.78, 12.4], [-4.39, 1.49, 13.11], [-1.27, 1.49, 13.13], [-1.05, 4.46, 13.51], [-2.37, 2.97, 14.06], [-2.37, 0.0, 14.06], [-3.69, 1.49, 14.61], [-3.47, 4.46, 14.98], [-0.35, 4.46, 15.01], [-1.06, 5.75, 15.71], [-1.06, 3.16, 15.71], [-0.04, 1.49, 16.32], [-2.41, 4.46, 16.85], [-3.43, 0.19, 17.46], [-3.43, 2.78, 17.46], [-2.72, 1.49, 18.17], [-1.1, 1.49, 18.19], [-1.32, 4.46, 18.57], [-4.74, 2.97, 19.12], [-4.74, 0.0, 19.12], [-3.42, 1.49, 19.67], [-3.64, 4.46, 20.04], [-2.02, 4.46, 20.07], [-1.31, 5.75, 20.77], [-1.31, 3.16, 20.77], [-2.32, 1.49, 21.34], [-4.73, 4.46, 21.94], [-3.7, 0.19, 22.42], [-3.7, 2.78, 22.42], [-4.39, 1.49, 23.13], [-1.23, 1.49, 23.19], [-1.06, 4.46, 23.6], [-2.39, 3.01, 24.06], [-2.39, 5.9, 24.06], [-3.6, 1.49, 24.58], [-3.48, 4.46, 24.84], [-0.48, 4.46, 25.17], [-1.19, 5.79, 25.77], [-1.19, 3.12, 25.77], [-0.32, 1.49, 26.09], [-12.04, 4.46, 7.1], [-12.89, 0.15, 7.32], [-12.89, 2.82, 7.32], [-12.24, 1.49, 7.99], [-10.65, 1.49, 8.15], [-10.75, 4.46, 8.49], [-0.04, 2.93, 8.98], [-0.04, 0.05, 8.98], [-12.95, 1.49, 9.51], [-13.1, 4.46, 9.89], [-11.49, 4.46, 10.0], [-10.79, 5.75, 10.69], [-10.79, 3.16, 10.68], [-11.83, 1.49, 11.23], [-14.17, 4.46, 11.8], [-13.16, 0.19, 12.4], [-13.16, 2.78, 12.4], [-13.87, 1.49, 13.11], [-10.75, 1.49, 13.13], [-10.53, 4.46, 13.51], [-11.85, 2.97, 14.06], [-11.85, 0.0, 14.06], [-13.16, 1.49, 14.61], [-12.95, 4.46, 14.98], [-9.83, 4.46, 15.01], [-10.54, 5.75, 15.71], [-10.54, 3.16, 15.71], [-9.52, 1.49, 16.32], [-11.89, 4.46, 16.85], [-12.91, 0.19, 17.46], [-12.91, 2.78, 17.46], [-12.2, 1.49, 18.17], [-10.58, 1.49, 18.19], [-10.8, 4.46, 18.57], [0.0, 2.97, 19.12], [0.0, 0.0, 19.12], [-12.9, 1.49, 19.67], [-13.12, 4.46, 20.04], [-11.5, 4.46, 20.07], [-10.79, 5.75, 20.77], [-10.79, 3.16, 20.77], [-11.8, 1.49, 21.38], [-14.17, 4.46, 21.93], [-13.11, 0.19, 22.52], [-13.11, 2.79, 22.52], [-13.84, 1.49, 23.18], [-10.72, 1.49, 23.45], [-10.58, 4.46, 23.91], [-11.93, 3.02, 24.31], [-11.93, 5.89, 24.31], [-13.18, 1.49, 24.72], [-13.09, 4.46, 25.13], [-9.85, 4.46, 25.42], [-10.52, 5.78, 26.15], [-10.52, 3.13, 26.15], [-9.57, 1.49, 26.12], [-7.75, 2.97, 38.93], [-9.18, 1.49, 38.11], [-7.75, 1.49, 36.42], [-9.18, -0.0, 35.57], [-7.75, 2.97, 33.89], [-9.18, 1.49, 33.04], [-7.76, 1.49, 31.35], [-9.19, 0.01, 30.5], [-7.74, 5.93, 28.8], [-9.13, 1.49, 28.1], [-7.75, 0.0, 38.93], [-9.18, 4.46, 38.11], [-7.75, 4.46, 36.42], [-9.18, 2.97, 35.57], [-7.75, -0.0, 33.89], [-9.18, 4.46, 33.04], [-7.76, 4.46, 31.36], [-9.19, 2.96, 30.5], [-7.74, 2.98, 28.8], [-9.13, 4.46, 28.19], [-10.6, 2.97, 38.93], [-12.02, 1.49, 38.11], [-10.6, 1.49, 36.42], [-12.02, -0.0, 35.57], [-10.6, 2.97, 33.89], [-12.02, 1.49, 33.04], [-10.6, 1.49, 31.33], [-12.01, 0.0, 30.51], [-10.61, 5.91, 28.63], [-12.06, 1.49, 28.13], [-10.6, 0.0, 38.93], [-12.02, 4.46, 38.11], [-10.6, 4.46, 36.42], [-12.02, 2.97, 35.57], [-10.6, -0.0, 33.89], [-12.02, 4.46, 33.04], [-10.6, 4.46, 31.33], [-12.01, 2.97, 30.51], [-10.61, 3.0, 28.63], [-12.06, 4.46, 28.21], [-13.44, 2.97, 38.93], [-0.65, 1.49, 38.11], [-13.44, 1.49, 36.42], [-0.65, -0.0, 35.57], [-13.44, 2.97, 33.89], [-0.65, 1.49, 33.04], [-13.44, 1.49, 31.36], [-0.65, 0.01, 30.51], [-13.44, 5.93, 28.81], [-0.61, 1.48, 28.14], [-13.44, 0.0, 38.93], [-0.65, 4.46, 38.11], [-13.44, 4.46, 36.42], [-0.65, 2.97, 35.57], [-13.44, -0.0, 33.89], [-0.65, 4.46, 33.04], [-13.44, 4.46, 31.36], [-0.65, 2.96, 30.51], [-13.44, 2.98, 28.81], [-0.63, 4.46, 28.24], [-2.07, 2.97, 38.93], [-3.49, 1.49, 38.11], [-2.07, 1.49, 36.42], [-3.49, -0.0, 35.57], [-2.07, 2.97, 33.89], [-3.49, 1.49, 33.04], [-2.07, 1.49, 31.33], [-3.49, 0.01, 30.48], [-2.07, 5.92, 28.71], [-3.53, 1.49, 28.02], [-2.07, 0.0, 38.93], [-3.49, 4.46, 38.11], [-2.07, 4.46, 36.42], [-3.49, 2.97, 35.57], [-2.07, -0.0, 33.89], [-3.49, 4.46, 33.04], [-2.07, 4.46, 31.33], [-3.49, 2.96, 30.48], [-2.07, 2.99, 28.71], [-3.49, 4.46, 28.15], [-4.91, 2.97, 38.93], [-6.33, 1.49, 38.11], [-4.91, 1.49, 36.42], [-6.34, -0.0, 35.57], [-4.91, 2.97, 33.89], [-6.33, 1.49, 33.04], [-4.91, 1.49, 31.35], [-6.33, 0.0, 30.53], [-4.93, 5.92, 28.76], [-6.33, 1.49, 28.19], [-4.91, 0.0, 38.93], [-6.33, 4.46, 38.11], [-4.91, 4.46, 36.42], [-6.34, 2.97, 35.57], [-4.91, -0.0, 33.89], [-6.33, 4.46, 33.04], [-4.91, 4.46, 31.35], [-6.33, 2.97, 30.53], [-4.93, 2.99, 28.76], [-6.36, 4.46, 28.28]], "largest_force_eV_per_A": 0.042}, "run_times": ["structure search with the learned potential PET-MAD and D3 (268 atoms): 455 s on 16 vCPUs (Intel Xeon).", "r²SCAN+rVV10 potentials and edges of a bulk crystal in our DFT code (28 atoms): 7 s on 16 vCPUs (Intel Xeon).", "HSE06 band edges of a bulk crystal in our DFT code (28 atoms): 14 s on 16 vCPUs (Intel Xeon).", "r²SCAN+rVV10 relaxation of a slab in our DFT code, 3 runs (100 to 268 atoms): 93 to 1,855 s each on 16 vCPUs (AMD EPYC, Intel Xeon).", "r²SCAN+rVV10 single point of a slab in our DFT code, 3 runs (100 to 268 atoms): 69 to 470 s each on 16 vCPUs (AMD EPYC)."]}